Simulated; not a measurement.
{"series": "Wet etching by HO₂⁻, keeping its O–O bond, with 3 further water molecules: Si–NHSiH₃, with NH₂ or OSiH₃ on the centre", "what_changes": "the number of OSiH₃ groups on the centre", "about": "These values are gathered from the members' own records, and the series may have further members that aren't given here. A pair of members is compared in the methods that have both. The methods disagree on it if two put it in opposite orders, each by more than any stated margin, and it's otherwise too close to tell if one is within that margin. Signs are counted likewise. A percentage is null where the mean size is within the margin. Agreement between methods doesn't show that they're right.", "quantities": [{"quantity": "the free-energy barrier at 25 °C, in kJ/mol, as the largest rise from the separate reactants, their complex or an intermediate", "methods_and_checks": ["Each cluster is a free molecule, whose name gives the bond that breaks after a dash, or as atoms 1 and 2 of its SMILES, and one step's rate isn't a film's etch rate. The functionals' values are def2-TZVPD single points by PySCF 2.15.1, in SMD water unless another continuum is named, on B3LYP-D4's structures, which a learned potential proposed, and with B3LYP-D4's vibrations. Any CCSD(T) is Psi4 1.11's DLPNO, with MP2's correction to the basis limit and ωB97M-V's solvation. The separate reactants are the cluster alone, and the etchant with its waters, each at 1 mol/L but for water, which is pure. Every method's barrier is along the path whose top is the lowest found by ωB97M-V, though it may start from a minimum beside that path, and every method's highest free energy is on that same path, which needn't be the lowest by the other methods. These calculations missed their check against measurements. ωB97M-V's barriers are 13 kJ/mol (17%) off on average for molecules in water, and order 49 of 53 clearly different pairs rightly, but its differences are about as far off as the measured ones are large. Against films' etch rates it's 27 kJ/mol (30%) off for Si, Ge and their compounds, and 44 (54%) too low for metals' oxides. It orders only 24 of 35 clear pairs of films rightly, and wrongly makes nitride faster than silica in dilute HF, and Ge slower than Si in H₂O₂."], "members": [{"member": "Si(NH₂)₃–NHSiH₃", "note": "Associative.", "ωB97M-V": 76.1, "PBE0-D3(BJ)": 68.5, "r²SCAN-D4": 59.8, "LC-ωPBE-D3(BJ)": 76.0, "ωB97M-V in C-PCM": 81.2}, {"member": "Si(OSiH₃)(NH₂)₂–NHSiH₃", "note": "Associative.", "ωB97M-V": 58.5, "PBE0-D3(BJ)": 58.4, "r²SCAN-D4": 49.4, "LC-ωPBE-D3(BJ)": 66.2, "ωB97M-V in C-PCM": 62.6}, {"member": "Si(OSiH₃)₂(NH₂)–NHSiH₃", "note": "Associative. Its record lists a doubt.", "ωB97M-V": 51.2, "PBE0-D3(BJ)": 55.7, "r²SCAN-D4": 45.3, "LC-ωPBE-D3(BJ)": 59.6, "ωB97M-V in C-PCM": 52.6}, {"member": "Si(OSiH₃)₃–NHSiH₃", "note": "Associative.", "ωB97M-V": 42.9, "PBE0-D3(BJ)": 50.8, "r²SCAN-D4": 37.9, "LC-ωPBE-D3(BJ)": 51.2, "ωB97M-V in C-PCM": 43.6}], "agreement": {"margin": 4.0, "all methods": {"on_each_member's_sign": {"agree": 4, "disagree": 0}, "on_each_pair's_order": {"agree": 5, "disagree": 0, "too_close_to_tell": 1}}, "PBE0-D3(BJ) against ωB97M-V": {"on_each_member's_sign": {"agree": 4, "disagree": 0}, "on_each_pair's_order": {"agree": 5, "disagree": 0, "too_close_to_tell": 1}, "mean_difference": 1.18, "mean_absolute_difference_as_percent_of_the_mean_size": 8.8, "mean_absolute_difference_in_changes_between_members_as_percent_of_their_mean_size": 47.8}, "r²SCAN-D4 against ωB97M-V": {"on_each_member's_sign": {"agree": 4, "disagree": 0}, "on_each_pair's_order": {"agree": 6, "disagree": 0}, "mean_difference": -9.08, "mean_absolute_difference_as_percent_of_the_mean_size": 15.9, "mean_absolute_difference_in_changes_between_members_as_percent_of_their_mean_size": 34.7}, "LC-ωPBE-D3(BJ) against ωB97M-V": {"on_each_member's_sign": {"agree": 4, "disagree": 0}, "on_each_pair's_order": {"agree": 6, "disagree": 0}, "mean_difference": 6.08, "mean_absolute_difference_as_percent_of_the_mean_size": 10.7, "mean_absolute_difference_in_changes_between_members_as_percent_of_their_mean_size": 24.4}, "ωB97M-V in C-PCM against ωB97M-V": {"on_each_member's_sign": {"agree": 4, "disagree": 0}, "on_each_pair's_order": {"agree": 6, "disagree": 0}, "mean_difference": 2.83, "mean_absolute_difference_as_percent_of_the_mean_size": 4.9, "mean_absolute_difference_in_changes_between_members_as_percent_of_their_mean_size": 14.9}}}, {"quantity": "the path's highest free energy above the separate reactants at 25 °C, in kJ/mol", "methods_and_checks": ["Each cluster is a free molecule, whose name gives the bond that breaks after a dash, or as atoms 1 and 2 of its SMILES, and one step's rate isn't a film's etch rate. The functionals' values are def2-TZVPD single points by PySCF 2.15.1, in SMD water unless another continuum is named, on B3LYP-D4's structures, which a learned potential proposed, and with B3LYP-D4's vibrations. Any CCSD(T) is Psi4 1.11's DLPNO, with MP2's correction to the basis limit and ωB97M-V's solvation. The separate reactants are the cluster alone, and the etchant with its waters, each at 1 mol/L but for water, which is pure. Every method's barrier is along the path whose top is the lowest found by ωB97M-V, though it may start from a minimum beside that path, and every method's highest free energy is on that same path, which needn't be the lowest by the other methods. These calculations missed their check against measurements. ωB97M-V's barriers are 13 kJ/mol (17%) off on average for molecules in water, and order 49 of 53 clearly different pairs rightly, but its differences are about as far off as the measured ones are large. Against films' etch rates it's 27 kJ/mol (30%) off for Si, Ge and their compounds, and 44 (54%) too low for metals' oxides. It orders only 24 of 35 clear pairs of films rightly, and wrongly makes nitride faster than silica in dilute HF, and Ge slower than Si in H₂O₂."], "members": [{"member": "Si(NH₂)₃–NHSiH₃", "ωB97M-V": 76.1, "PBE0-D3(BJ)": 68.5, "r²SCAN-D4": 59.8, "LC-ωPBE-D3(BJ)": 76.0, "ωB97M-V in C-PCM": 81.2}, {"member": "Si(OSiH₃)(NH₂)₂–NHSiH₃", "ωB97M-V": 58.5, "PBE0-D3(BJ)": 58.4, "r²SCAN-D4": 49.4, "LC-ωPBE-D3(BJ)": 66.2, "ωB97M-V in C-PCM": 62.6}, {"member": "Si(OSiH₃)₂(NH₂)–NHSiH₃", "ωB97M-V": 51.2, "PBE0-D3(BJ)": 55.7, "r²SCAN-D4": 45.3, "LC-ωPBE-D3(BJ)": 59.6, "ωB97M-V in C-PCM": 52.6}, {"member": "Si(OSiH₃)₃–NHSiH₃", "ωB97M-V": 42.9, "PBE0-D3(BJ)": 50.8, "r²SCAN-D4": 37.9, "LC-ωPBE-D3(BJ)": 51.2, "ωB97M-V in C-PCM": 43.6}], "agreement": {"margin": 4.0, "all methods": {"on_each_member's_sign": {"agree": 4, "disagree": 0}, "on_each_pair's_order": {"agree": 5, "disagree": 0, "too_close_to_tell": 1}}, "PBE0-D3(BJ) against ωB97M-V": {"on_each_member's_sign": {"agree": 4, "disagree": 0}, "on_each_pair's_order": {"agree": 5, "disagree": 0, "too_close_to_tell": 1}, "mean_difference": 1.18, "mean_absolute_difference_as_percent_of_the_mean_size": 8.8, "mean_absolute_difference_in_changes_between_members_as_percent_of_their_mean_size": 47.8}, "r²SCAN-D4 against ωB97M-V": {"on_each_member's_sign": {"agree": 4, "disagree": 0}, "on_each_pair's_order": {"agree": 6, "disagree": 0}, "mean_difference": -9.08, "mean_absolute_difference_as_percent_of_the_mean_size": 15.9, "mean_absolute_difference_in_changes_between_members_as_percent_of_their_mean_size": 34.7}, "LC-ωPBE-D3(BJ) against ωB97M-V": {"on_each_member's_sign": {"agree": 4, "disagree": 0}, "on_each_pair's_order": {"agree": 6, "disagree": 0}, "mean_difference": 6.08, "mean_absolute_difference_as_percent_of_the_mean_size": 10.7, "mean_absolute_difference_in_changes_between_members_as_percent_of_their_mean_size": 24.4}, "ωB97M-V in C-PCM against ωB97M-V": {"on_each_member's_sign": {"agree": 4, "disagree": 0}, "on_each_pair's_order": {"agree": 6, "disagree": 0}, "mean_difference": 2.83, "mean_absolute_difference_as_percent_of_the_mean_size": 4.9, "mean_absolute_difference_in_changes_between_members_as_percent_of_their_mean_size": 14.9}}}]}